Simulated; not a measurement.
{"formula": "SrLaPd2Sb2", "space_group": "P-3m1", "property": "Bader charges", "method": {"name": "r²SCAN+rVV10, with Bader's analysis of the density", "program": "our DFT code", "known_error": "In our tests on over 100 crystals, our DFT code's and VASP's mean charges of an element differed by 0.01 e in the median, and by about 0.3 e at most, in perchlorates, where our DFT code's match a calculation with all the electrons."}, "notes": ["A Bader charge is not an oxidation state: in a salt it's usually smaller, and in an alloy it also counts how the atoms share the space.", "Our own script averages the atoms' charges, and gives any maximum of the density on a bond between two like atoms of a non-metal or metalloid to those atoms.", "Electrons between the atoms, as in an electride, count as an atom's unless the density has a maximum there.", "The values leave out spin–orbit coupling."], "values": {"mean_charges_e": {"Sr": 1.44, "La": 1.65, "Pd": -0.82, "Sb": -0.72}, "mean_basin_volumes_Å3": {"Sr": 19.7, "La": 22.6, "Pd": 25.2, "Sb": 31.9}}, "structure": {"cell": {"a": 4.56, "c": 8.695}, "sites": [["Sr", "1a", 0, 0, 0], ["La", "1b", 0, 0, 0.5], ["Pd", "2d", "1/3", "2/3", 0.2598], ["Sb", "2d", "1/3", "2/3", 0.7424]], "relaxed_in": "r²SCAN+rVV10", "starting_structure": "a guess, made by putting other elements into another crystal's structure, and relaxing or resizing it with learned potentials"}, "ground_state": {"method": "r²SCAN+rVV10", "program": "our DFT code", "energy_above_hull_meV_per_atom": 0, "magnetic_order": "none"}, "run_times": {"this_property": ["Our DFT code, r²SCAN+rVV10 single point with Bader charges (6 atoms, 726 k-points): 24 s on 4 vCPUs (AMD EPYC)."]}}